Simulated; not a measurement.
{"series": "Thermal ALD from MoCl4 and SiH4", "what_changes": "the film or its face", "about": "These values are gathered from the members' own records, and the series may have further members that aren't given here. A pair of members is compared in the methods that have both. The methods disagree on it if two put it in opposite orders, each by more than any stated margin, and it's otherwise too close to tell if one is within that margin. Signs are counted likewise. A percentage is null where the mean size is within the margin. Agreement between methods doesn't show that they're right.", "quantities": [{"quantity": "the lowest temperature at which the film grows, limited or not, in K", "methods_and_checks": ["Our own mean-field simulations of thermal ALD on one face of the film, every 25 °C from 50 to 650 °C, with rate constants from plane-wave DFT: rev-vdW-DF2's structures and vibrations, and each functional's single points. Doses are 10 Pa of the precursor for 2 s and 100 Pa of each co-reactant for 10 s. optB88-vdW is close kin to rev-vdW-DF2, and RPBE has no dispersion, which can give a molecule a false barrier to landing. The model has only the film's own surface and buries free carbon only where a quantity says so, so it can miss the decomposition that ends a real window. It assumes that by-products never return, so that an uphill cycle can run, that a dose of Si or B limits itself, and that just one layer of a compound film can react in a cycle, and mixes freely. It also assumes that H and a co-reactant's own species don't crowd the precursor's, though in DFT's layers they do. Many windows rest on that, so a note gives rev-vdW-DF2's value with shared crowding where it differs. Each cycle has its own list of steps, whose choice can change a carbon-bearing precursor's growth hundreds of times, and decide whether there is any. A full layer can jam, since a step's products need their whole size in it, which can give a false lack of growth. Growth can be very sensitive to those sizes: making one residue 7% smaller cut one cycle's a hundredfold, and giving fragments that differ only in H their own sizes, in place of one, moved some onsets by over 200 K, in several functionals alike. Growth counts as the film's where it's near its composition, the precursor doesn't go on depositing with its residues, and no one foreign solid stays favoured, with over one atom a nm² of its foreign elements on the face, through all the doses (in unlimited growth, the precursor's) of the last cycle, or of most of the last ones where they swing. One usually is after some dose, so a real film may be impure. Growth doesn't count as self-limited where a longer dose of the precursor, or of a co-reactant with Al or Zn, was found to raise the deposit steeply, to several layers. All four functionals put every checked deposition from a halide, a carbonyl or RuO4 too far uphill, by about half of its enthalpy's mean size, so a lack of growth, or etching, may be false even where they agree. This model missed our pass mark against published processes (70% of each outcome right, and temperatures within 50 K, better than guessing their median and 75% in order). So did an earlier version, whose cases guided its changes. It ran at its own doses, on flat faces, and is fitted to no case, but wasn't built blind to any. Growth counted, self-limited or not, at any temperature that the paper tried, unless one foreign solid stayed favoured. The figures are rev-vdW-DF2's. Its new cases are too few for a pass. Of 6 processes that grew the metal, it grew it in 3, but all of those are just old cases with one more dose. In 6 that grew an oxide or a nitride, it grew no metal, but nothing else either. For 7 precursors, its temperatures of decomposition were a mean 219 K from the published ones (42% of the absolute temperature; +162 K with its sign), or 120 K (23%; +40 K) if their carbon can become graphite, against 85 K for guessing their median. Many of the published ones are only upper bounds, and one is disputed. On the old cases, which are no test of the changes, it grew the metal in 19 of the 24 that did (RPBE in 4, and rev-vdW-DF2 in 2 if every adsorbate crowds every other), and wrongly in 3 of the 11 that didn't. It was off by 78 K (16%; +58 K) in 18 lowest reported temperatures of growth, against 47 K for guessing, and by 267 K (50%; +255 K) in 8 of decomposition, or 126 K (24%; +37 K) with graphite, against 86 K. Temperatures outside 50 to 650 °C count as those ends, and without graphite 9 of the 15 precursors didn't decompose below 650 °C. Most of the processes that grew the metal burn the ligands of Ru, Rh or Ir, and none confirms the model's growth from a chloride, or of a silicide or an aluminide. The model also missed our pass mark on published processes for Co, Cu, Ni, Pt, W and four nitrides, with no silicide or aluminide among them. They were listed beforehand, but the model was then changed after runs on closely related cycles, and a few weren't calculated. In rev-vdW-DF2 it grew the metal in 13 of 15 that did (7 if every adsorbate crowds every other, and 4 in RPBE), though two of those were only a Cu precursor's own decomposition. The count stayed at 13 until more of nitrogen's steps were added, which made it 14, but that came after these results had been seen, so the gain is no test. It grew the metal in just 2 of 12 more that had been set aside as poorer tests. It grew a conducting nitride in 2 of 10 that did, and only from 450 °C. Of 28 that gave an oxide, another nitride or nothing, it wrongly grew the conductor in 11 (4 with that crowding), and nothing in 14. With O₂ or O₃ as the only co-reactant, all 12 processes of Co, Cu, Ni and W really gave oxides, but it gave the metal in 7. It was off by a mean 122 K (23% of the absolute temperature; +89 K with its sign) in 11 lowest reported temperatures of growth, most of all on the nitrides, against 79 K for guessing their median. In 11 temperatures of decomposition, many only bounds and none on Cu or Ni, it was off by 264 K (51%; +264 K), or 135 K (26%; +84 K) with graphite, against 66 K. Those figures count as 650 °C the 2 that didn't grow below that, and the 7 that didn't decompose (1 with graphite)."], "members": [{"member": "Mo(110)", "note": "With shared crowding, none. The cycles already deposit from 398 K in rev-vdW-DF2 (solid MoSi2), 323 K in r²SCAN+rVV10 (solid Si), 373 K in optB88-vdW (solid MoSi2) and 323 K in RPBE (solid MoSi2), and only the favouring of that solid keeps this from counting. How much of it would form wasn't calculated. At 400 °C rev-vdW-DF2 favours solid Si after SiH4, by 2.79 eV an atom. The model keeps such atoms on top, for another dose to remove, so a real film may be less pure, or that solid. MoCl3 leaves as fast as its vapour pressure in the model allows at 350 °C in rev-vdW-DF2; 350 to 400 °C in r²SCAN+rVV10; 375 to 400 °C in optB88-vdW. That rate is an upper bound, and the pressure can be several powers of ten off, so any etching, onset or end of growth there is unsure. Such swings need the model's uniform layer, and may not be real.", "rev-vdW-DF2": 673.0, "r²SCAN+rVV10": 773.0, "optB88-vdW": 623.0, "RPBE": 598.0}, {"member": "Mo(111)", "note": "With shared crowding, 748 K. The cycles already deposit from 473 K in rev-vdW-DF2 (solid MoSi2), 448 K in r²SCAN+rVV10 (solid MoSi2), 473 K in optB88-vdW (solid MoSi2) and 473 K in RPBE (solid MoSi2), and only the favouring of that solid keeps this from counting. How much of it would form wasn't calculated. At 400 °C rev-vdW-DF2 favours solid MoSi2 after SiH4, by 0.87 eV an atom. The model keeps such atoms on top, for another dose to remove, so a real film may be less pure, or that solid. MoCl3 leaves as fast as its vapour pressure in the model allows at 350 to 425 °C in r²SCAN+rVV10; 375 °C in optB88-vdW. That rate is an upper bound, and the pressure can be several powers of ten off, so any etching, onset or end of growth there is unsure.", "rev-vdW-DF2": 648.0, "r²SCAN+rVV10": 748.0, "optB88-vdW": 623.0, "RPBE": 623.0}, {"member": "Mo(321)", "note": "With shared crowding, 398 K. The cycles already deposit from 323 K in rev-vdW-DF2 (solid MoSi2), 323 K in r²SCAN+rVV10 (solid MoSi2), 323 K in optB88-vdW (solid MoSi2) and 323 K in RPBE (solid Mo3Si), and only the favouring of that solid keeps this from counting. How much of it would form wasn't calculated. At 350 °C rev-vdW-DF2 favours solid MoCl2 after MoCl4, by 0.06 eV an atom; and MoSi2 after SiH4, by 1.08 eV an atom. The model keeps such atoms on top, for another dose to remove, so a real film may be less pure, or that solid. In the model all sites are alike, and each fragment and top has the best place that was found, so on this face every site can act as the step's edge, and the terraces have no paths of their own. MoCl3 leaves as fast as its vapour pressure in the model allows at 350 to 375 °C in r²SCAN+rVV10. That rate is an upper bound, and the pressure can be several powers of ten off, so any etching, onset or end of growth there is unsure.", "rev-vdW-DF2": 573.0, "r²SCAN+rVV10": 698.0, "optB88-vdW": 523.0}, {"member": "Mo₃Si(110)", "note": "None up to 923 K in rev-vdW-DF2, r²SCAN+rVV10, optB88-vdW and RPBE. In rev-vdW-DF2 at 175 to 400 °C a dose converts or removes nearly all of the main solid in the one layer within reach, so with a deeper reach it might go on."}, {"member": "Mo₅Si₃(110)", "note": "None up to 923 K in rev-vdW-DF2, r²SCAN+rVV10, optB88-vdW and RPBE. MoCl3 leaves as fast as its vapour pressure in the model allows at 350 to 400 °C in rev-vdW-DF2; 350 to 425 °C in r²SCAN+rVV10; 375 to 425 °C in optB88-vdW. That rate is an upper bound, and the pressure can be several powers of ten off, so any etching, onset or end of growth there is unsure. At 300 °C in RPBE the cycles don't settle, but swing, and their mean is given. Such swings need the model's uniform layer, and may not be real."}, {"member": "hexagonal MoSi₂(10-11)", "note": "With shared crowding, 573 K. At 300 °C rev-vdW-DF2 favours solid MoCl2 after MoCl4, by 0.08 eV an atom. The model keeps such atoms on top, for another dose to remove, so a real film may be less pure, or that solid. Near or below the simulated amounts of Cl*, DFT's layers rebuild the face or react, so their saturation is unsure, and a real face may go on reacting.", "rev-vdW-DF2": 448.0, "optB88-vdW": 448.0, "RPBE": 648.0}, {"member": "tetragonal MoSi₂(110)", "note": "With shared crowding, 523 K. MoCl3 leaves as fast as its vapour pressure in the model allows at 350 °C in rev-vdW-DF2; 350 to 450 °C in r²SCAN+rVV10. That rate is an upper bound, and the pressure can be several powers of ten off, so any etching, onset or end of growth there is unsure.", "rev-vdW-DF2": 473.0, "optB88-vdW": 473.0, "RPBE": 423.0}, {"member": "tetragonal MoSi₂(112)", "note": "With shared crowding, 798 K. At 375 °C rev-vdW-DF2 favours solid MoCl2 after MoCl4, by 0.07 eV an atom. The model keeps such atoms on top, for another dose to remove, so a real film may be less pure, or that solid. In rev-vdW-DF2 at 300 to 400 °C a dose converts or removes nearly all of the main solid in the one layer within reach, so with a deeper reach it might go on. Near or below the simulated amounts of Si*, DFT's layers rebuild the face or react, so their saturation is unsure, and a real face may go on reacting.", "rev-vdW-DF2": 598.0, "r²SCAN+rVV10": 648.0, "optB88-vdW": 623.0, "RPBE": 923.0}]}, {"quantity": "the width of the film's window of self-limited growth up to 400 °C, in K (25 for each temperature in it)", "methods_and_checks": ["Our own mean-field simulations of thermal ALD on one face of the film, every 25 °C from 50 to 650 °C, with rate constants from plane-wave DFT: rev-vdW-DF2's structures and vibrations, and each functional's single points. Doses are 10 Pa of the precursor for 2 s and 100 Pa of each co-reactant for 10 s. optB88-vdW is close kin to rev-vdW-DF2, and RPBE has no dispersion, which can give a molecule a false barrier to landing. The model has only the film's own surface and buries free carbon only where a quantity says so, so it can miss the decomposition that ends a real window. It assumes that by-products never return, so that an uphill cycle can run, that a dose of Si or B limits itself, and that just one layer of a compound film can react in a cycle, and mixes freely. It also assumes that H and a co-reactant's own species don't crowd the precursor's, though in DFT's layers they do. Many windows rest on that, so a note gives rev-vdW-DF2's value with shared crowding where it differs. Each cycle has its own list of steps, whose choice can change a carbon-bearing precursor's growth hundreds of times, and decide whether there is any. A full layer can jam, since a step's products need their whole size in it, which can give a false lack of growth. Growth can be very sensitive to those sizes: making one residue 7% smaller cut one cycle's a hundredfold, and giving fragments that differ only in H their own sizes, in place of one, moved some onsets by over 200 K, in several functionals alike. Growth counts as the film's where it's near its composition, the precursor doesn't go on depositing with its residues, and no one foreign solid stays favoured, with over one atom a nm² of its foreign elements on the face, through all the doses (in unlimited growth, the precursor's) of the last cycle, or of most of the last ones where they swing. One usually is after some dose, so a real film may be impure. Growth doesn't count as self-limited where a longer dose of the precursor, or of a co-reactant with Al or Zn, was found to raise the deposit steeply, to several layers. All four functionals put every checked deposition from a halide, a carbonyl or RuO4 too far uphill, by about half of its enthalpy's mean size, so a lack of growth, or etching, may be false even where they agree. This model missed our pass mark against published processes (70% of each outcome right, and temperatures within 50 K, better than guessing their median and 75% in order). So did an earlier version, whose cases guided its changes. It ran at its own doses, on flat faces, and is fitted to no case, but wasn't built blind to any. Growth counted, self-limited or not, at any temperature that the paper tried, unless one foreign solid stayed favoured. The figures are rev-vdW-DF2's. Its new cases are too few for a pass. Of 6 processes that grew the metal, it grew it in 3, but all of those are just old cases with one more dose. In 6 that grew an oxide or a nitride, it grew no metal, but nothing else either. For 7 precursors, its temperatures of decomposition were a mean 219 K from the published ones (42% of the absolute temperature; +162 K with its sign), or 120 K (23%; +40 K) if their carbon can become graphite, against 85 K for guessing their median. Many of the published ones are only upper bounds, and one is disputed. On the old cases, which are no test of the changes, it grew the metal in 19 of the 24 that did (RPBE in 4, and rev-vdW-DF2 in 2 if every adsorbate crowds every other), and wrongly in 3 of the 11 that didn't. It was off by 78 K (16%; +58 K) in 18 lowest reported temperatures of growth, against 47 K for guessing, and by 267 K (50%; +255 K) in 8 of decomposition, or 126 K (24%; +37 K) with graphite, against 86 K. Temperatures outside 50 to 650 °C count as those ends, and without graphite 9 of the 15 precursors didn't decompose below 650 °C. Most of the processes that grew the metal burn the ligands of Ru, Rh or Ir, and none confirms the model's growth from a chloride, or of a silicide or an aluminide. The model also missed our pass mark on published processes for Co, Cu, Ni, Pt, W and four nitrides, with no silicide or aluminide among them. They were listed beforehand, but the model was then changed after runs on closely related cycles, and a few weren't calculated. In rev-vdW-DF2 it grew the metal in 13 of 15 that did (7 if every adsorbate crowds every other, and 4 in RPBE), though two of those were only a Cu precursor's own decomposition. The count stayed at 13 until more of nitrogen's steps were added, which made it 14, but that came after these results had been seen, so the gain is no test. It grew the metal in just 2 of 12 more that had been set aside as poorer tests. It grew a conducting nitride in 2 of 10 that did, and only from 450 °C. Of 28 that gave an oxide, another nitride or nothing, it wrongly grew the conductor in 11 (4 with that crowding), and nothing in 14. With O₂ or O₃ as the only co-reactant, all 12 processes of Co, Cu, Ni and W really gave oxides, but it gave the metal in 7. It was off by a mean 122 K (23% of the absolute temperature; +89 K with its sign) in 11 lowest reported temperatures of growth, most of all on the nitrides, against 79 K for guessing their median. In 11 temperatures of decomposition, many only bounds and none on Cu or Ni, it was off by 264 K (51%; +264 K), or 135 K (26%; +84 K) with graphite, against 66 K. Those figures count as 650 °C the 2 that didn't grow below that, and the 7 that didn't decompose (1 with graphite)."], "members": [{"member": "Mo(110)", "note": "With shared crowding, 0 K. At 400 °C rev-vdW-DF2 favours solid Si after SiH4, by 2.79 eV an atom. The model keeps such atoms on top, for another dose to remove, so a real film may be less pure, or that solid. MoCl3 leaves as fast as its vapour pressure in the model allows at 350 °C in rev-vdW-DF2; 350 to 400 °C in r²SCAN+rVV10; 375 to 400 °C in optB88-vdW. That rate is an upper bound, and the pressure can be several powers of ten off, so any etching, onset or end of growth there is unsure. Such swings need the model's uniform layer, and may not be real.", "rev-vdW-DF2": 25.0, "r²SCAN+rVV10": 0.0, "optB88-vdW": 75.0, "RPBE": 100.0}, {"member": "Mo(111)", "note": "With shared crowding, 0 K. At 400 °C rev-vdW-DF2 favours solid MoSi2 after SiH4, by 0.87 eV an atom. The model keeps such atoms on top, for another dose to remove, so a real film may be less pure, or that solid. MoCl3 leaves as fast as its vapour pressure in the model allows at 350 to 425 °C in r²SCAN+rVV10; 375 °C in optB88-vdW. That rate is an upper bound, and the pressure can be several powers of ten off, so any etching, onset or end of growth there is unsure.", "rev-vdW-DF2": 50.0, "r²SCAN+rVV10": 0.0, "optB88-vdW": 75.0, "RPBE": 75.0}, {"member": "Mo(321)", "note": "With shared crowding, 75 K. At 350 °C rev-vdW-DF2 favours solid MoCl2 after MoCl4, by 0.06 eV an atom; and MoSi2 after SiH4, by 1.08 eV an atom. The model keeps such atoms on top, for another dose to remove, so a real film may be less pure, or that solid. In the model all sites are alike, and each fragment and top has the best place that was found, so on this face every site can act as the step's edge, and the terraces have no paths of their own. MoCl3 leaves as fast as its vapour pressure in the model allows at 350 to 375 °C in r²SCAN+rVV10. That rate is an upper bound, and the pressure can be several powers of ten off, so any etching, onset or end of growth there is unsure.", "rev-vdW-DF2": 125.0, "r²SCAN+rVV10": 0.0, "optB88-vdW": 175.0}, {"member": "Mo₃Si(110)", "note": "In rev-vdW-DF2 at 175 to 400 °C a dose converts or removes nearly all of the main solid in the one layer within reach, so with a deeper reach it might go on.", "rev-vdW-DF2": 0.0, "r²SCAN+rVV10": 0.0, "optB88-vdW": 0.0, "RPBE": 0.0}, {"member": "Mo₅Si₃(110)", "note": "MoCl3 leaves as fast as its vapour pressure in the model allows at 350 to 400 °C in rev-vdW-DF2; 350 to 425 °C in r²SCAN+rVV10; 375 to 425 °C in optB88-vdW. That rate is an upper bound, and the pressure can be several powers of ten off, so any etching, onset or end of growth there is unsure. At 300 °C in RPBE the cycles don't settle, but swing, and their mean is given. Such swings need the model's uniform layer, and may not be real.", "rev-vdW-DF2": 0.0, "r²SCAN+rVV10": 0.0, "optB88-vdW": 0.0, "RPBE": 0.0}, {"member": "hexagonal MoSi₂(10-11)", "note": "With shared crowding, 125 K. At 300 °C rev-vdW-DF2 favours solid MoCl2 after MoCl4, by 0.08 eV an atom. The model keeps such atoms on top, for another dose to remove, so a real film may be less pure, or that solid. Near or below the simulated amounts of Cl*, DFT's layers rebuild the face or react, so their saturation is unsure, and a real face may go on reacting.", "RPBE": 50.0}, {"member": "tetragonal MoSi₂(110)", "note": "With shared crowding, 175 K. MoCl3 leaves as fast as its vapour pressure in the model allows at 350 °C in rev-vdW-DF2; 350 to 450 °C in r²SCAN+rVV10. That rate is an upper bound, and the pressure can be several powers of ten off, so any etching, onset or end of growth there is unsure."}, {"member": "tetragonal MoSi₂(112)", "note": "With shared crowding, 0 K. At 375 °C rev-vdW-DF2 favours solid MoCl2 after MoCl4, by 0.07 eV an atom. The model keeps such atoms on top, for another dose to remove, so a real film may be less pure, or that solid. In rev-vdW-DF2 at 300 to 400 °C a dose converts or removes nearly all of the main solid in the one layer within reach, so with a deeper reach it might go on. Near or below the simulated amounts of Si*, DFT's layers rebuild the face or react, so their saturation is unsure, and a real face may go on reacting.", "rev-vdW-DF2": 100.0, "r²SCAN+rVV10": 50.0, "optB88-vdW": 75.0, "RPBE": 0.0}]}]}